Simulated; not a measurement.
{"formula": "Ba4RhRe2O12", "space_group": "R3m", "property": "plasma frequency and Fermi velocity", "method": {"name": "r²SCAN", "program": "The DFT code and BoltzTraP2 26.3.1", "known_error": "In our tests on 28 metals, its plasma frequencies missed the measured ones by 13% in the median and were mostly too high, most of all in the magnets Fe and FeSn, at 1.7 and 2.6 times the measured."}, "notes": ["BoltzTraP2 interpolated the bands from 213 irreducible k-points. The sums over the Fermi surface are at 300 K, without spin–orbit coupling. The plasma frequency is Drude's, unscreened. All electrons are taken to have one mean free path λ, which isn't calculated. Correlations that make electrons heavier are left out.", "These are the figures of the magnetic order that is given, and can change much with that order.", "The remaining notes are on the crystal's structure and ground state.", "Without a U, r²SCAN can turn an insulating oxide or halide with moments into a metal.", "The magnetic orders were compared without spin–orbit coupling, which is strong on Re, and can change which is lowest.", "r²SCAN can give a metal moments that are too large, or that the real one lacks, and can choose the wrong order."], "caution": "The crystal's structure or ground state is in some doubt; see the notes after the results.", "structure": {"cell": {"a": 5.774, "c": 28.272}, "sites": [["Ba", "3a", 0, 0, 0], ["Ba", "3a", 0, 0, 0.1583], ["Ba", "3a", 0, 0, 0.4095], ["Ba", "3a", 0, 0, 0.5733], ["Rh", "3a", 0, 0, 0.8722], ["Re", "3a", 0, 0, 0.2853], ["Re", "3a", 0, 0, 0.7761], ["O", "9b", 0.1517, 0.8483, 0.3207], ["O", "9b", 0.1602, 0.8398, 0.7453], ["O", "9b", 0.1752, 0.8248, 0.911], ["O", "9b", 0.1828, 0.8172, 0.4916]], "relaxed_in": "r²SCAN", "starting_structure": "a guess, made by putting other elements into another crystal's structure, and relaxing or resizing it with learned potentials"}, "values": {"plasma_frequency_eV": 0.36, "rms_fermi_velocity_1e5_m_per_s": 0.64, "resistivity_times_mean_free_path_1e-16_ohm_m2": 250, "lowest_plasma_frequency_eV": 0.3, "highest_plasma_frequency_eV": 0.39, "resistivity_times_mean_free_path_along_best_axis_1e-16_ohm_m2": 219, "resistivity_times_mean_free_path_along_worst_axis_1e-16_ohm_m2": 346, "spin_polarisation_of_current_percent": 100}, "ground_state": {"method": "r²SCAN", "program": "dft", "energy_above_hull_meV_per_atom": 0, "magnetic_order": "ferromagnetic", "kind_of_order_is_decided_in_this_method": false}, "notes_on_the_results": {"notes": ["The plasma frequency is 0.39 eV in the ab plane and 0.30 along c, with a root mean square of 0.36.", "The resistivity times λ is 219 × 10⁻¹⁶ Ω m² in the ab plane and 346 along c, with a harmonic mean of 250.", "The mean plasma frequency is 0.36 eV for the majority spin and 0.01 eV for the minority spin, which add in squares. In these sums the two spins have 0.18 and 0.00 states per eV and atom. With one relaxation time, the current's spin polarisation is 100%, in favour of the majority spin.", "The remaining notes are on the crystal's structure and ground state.", "The magnetic order is undecided, since the lowest states are too close to rank with confidence.", "The Re ions lie on a symmetry axis and, by a rough count from the net moment, may have their d level partly filled. Uniform strains that split it led to no clearly lower state, but no run started from a Jahn–Teller distortion that alternates from ion to ion. So r²SCAN could have missed a gap that needs such a distortion, or an order of the orbitals or charges.", "The ground state's Fermi level lies about 0.2 eV above a gap of about 1.3 eV, with 1 electron between them for every 19 atoms."]}, "run_times": {"this_property": ["r²SCAN single point with band energies, 5 runs (19 atoms, 392 k-points, spin-polarised): from 37 s (bands at 35 k-points) to 3.0 min (bands at 320 k-points) on 16 vCPUs (Intel Xeon), summing to 10 min.", "BoltzTraP2, band interpolation and Boltzmann transport, 3 runs (19 atoms, 9 bands): from 3 s (35 irreducible k-points) to 3 s (213 irreducible k-points) on 4 vCPUs (Intel Xeon), summing to 9 s.", "Together these used 2.7 vCPU-hours."]}}